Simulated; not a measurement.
{"formula": "NaAuI6", "space_group": "P-1", "property": "orbital make-up of the electronic states", "method": {"name": "r²SCAN+rVV10, with Löwdin's projections of the states", "program": "our DFT code", "known_error": "In our tests on 61 crystals, our DFT code and VASP agreed within 0.05 eV on a centre and 1 point on a share nine times in ten, but another choice of orbitals often changes a share by 10 to 60% of itself, and typically moves a centre by 0.1 eV, or by 0.3 for an early metal's d and 0.7 for a metal's p."}, "notes": ["Our DFT code projects the states on free atoms' orbitals, made orthogonal by Löwdin's method, and our own script averages over energy, so counts and shares are approximate.", "A shell's centre is the mean energy of the middle 80% of its filled states, over all its element's atoms, and its marks are the means around their 10% and 90% points. Its count includes its share of the bonds, so a formally empty shell has one too.", "Energies are from the valence-band top, and states are counted down to −12 eV, or −17 for I 5p. A shell may have gaps between its marks, so its centre is a mean and needn't be a level. Weight in a distant band can pull a mark far out, and the centre too.", "The shares of the highest filled and the lowest empty state are means over any states that are degenerate with them. Those within 0.3 eV can differ, since a flatter band nearby can outweigh that state.", "The rest of the states lies in shells that aren't named, such as most elements' outer s, or in no orbital, as between the atoms. Most metals' empty p shells aren't projected on, so their neighbours' counts and shares take in part of that weight.", "These states are calculated without spin–orbit coupling, which would split Au 5d and I 5p.", "The remaining notes are on the crystal's structure and ground state.", "With spin–orbit coupling a gap in r²SCAN+rVV10 is usually too narrow, so it needn't be nearer the real one than the gap without."], "caution": "The crystal's structure or ground state is in some doubt; see the notes after the results.", "structure": {"cell": {"a": 4.526, "b": 7.681, "c": 9.675, "alpha": 91.17, "beta": 105.34, "gamma": 86.86}, "sites": [["Na", "1a", 0, 0, 0], ["Au", "1e", 0.5, 0.5, 0], ["I", "2i", 0.0521, 0.3474, 0.8074], ["I", "2i", 0.3856, 0.1237, 0.5815], ["I", "2i", 0.4123, 0.7798, 0.8321]], "relaxed_in": "r²SCAN+rVV10", "starting_structure": "a guess, made by putting other elements into another crystal's structure, and relaxing or resizing it with learned potentials"}, "values": {"filled_shells": {"Au 5d": {"electrons_per_atom": 9.4, "centre_eV": -4.05, "lower_mark_eV": -5.2, "upper_mark_eV": -2.1}, "I 5p": {"electrons_per_atom": 5.2, "centre_eV": -1.77, "lower_mark_eV": -4.3, "upper_mark_eV": -0.4}}, "shares_within_0.3_eV_of_the_valence_band_top_percent": {"I 5p": 96, "Au 5d": 2, "the rest": 2}, "shares_within_0.3_eV_of_the_conduction_band_bottom_percent": {"I 5p": 78, "Au 5d": 19, "the rest": 3}, "shares_of_the_highest_filled_state_percent": {"I 5p": 99, "the rest": 1}, "shares_of_the_lowest_empty_state_percent": {"I 5p": 77, "Au 5d": 19, "the rest": 4}}, "ground_state": {"method": "r²SCAN+rVV10", "program": "our DFT code", "energy_above_hull_meV_per_atom": 22, "magnetic_order": "none"}, "notes_on_the_results": {"notes": ["The remaining notes are on the crystal's structure and ground state.", "In our tests on compounds of Rh, Ir, Pd, Pt or Au with oxygen or a halogen, so narrow a gap in r²SCAN+rVV10 was typically 45 to 65% narrower than HSE06's, which may itself be too wide."]}, "run_times": {"this_property": ["Our DFT code, r²SCAN+rVV10 single point with density of states (8 atoms, 72 k-points, 624-point k-mesh for the density of states): 61 s on 16 vCPUs (Intel Xeon)."]}}